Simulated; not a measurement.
{"title": "Diffusion of O through Os, as an interstitial", "series": ["Light impurities in Os, between the sites", "O in elemental metals, between the sites"], "method": "Plane-wave PAW DFT in VASP 6.6.1, in a neutral periodic cell of the ideal crystal, of fixed size, with no spin–orbit coupling. The supercells have no spin, though PBEsol tested the guest's main structures for a moment. The learned potentials PET-OMat-S 1.0 and PET-MAD-S 1.6 proposed structures and shaped the optimiser's steps, and give none of the values. r²SCAN relaxed them with quicker settings: a coarse 3×3×2 k-mesh, a smearing of 0.2 eV, a cutoff of 400 eV, and softer PAW datasets, some with fewer semicore shells. Those also gave the guest's force constants, by central differences with the host held still. Its final energies are single points at 500 eV, with the recommended or harder datasets, on a 5×5×5 mesh in the coarse mesh's density (Harris's energy), extrapolated from a smearing of 0.1 eV to none. For those each structure was given any symmetry that it had within 0.1 Å, and stretched to those datasets' lattice, which was relaxed at 800 eV. r²SCAN+rVV10, PBEsol and RPBE gave single points at those structures on the coarse mesh, stretched to each one's own lattice (for r²SCAN+rVV10 only to first order, by the pressure), and take r²SCAN's correction for the mesh and its force constants. Each relaxed its own gases and elements.", "search": "Between them the potentials found 7 forms and tried 83 paths. r²SCAN's runs on those that could matter numbered 9 for single points, 1 for relaxations and 3 for searches for saddles. Each new saddle that converged was followed down to its ends. Twenty random cases were searched again, harder and from another seed but with the same potentials. They gave no path that was over 0.02 eV (1%) lower. The guest may push out a host atom that stays near, but the crystal has no other defect. In a real film, grain boundaries are often much faster than the lattice.", "definitions": "A migration barrier is the highest saddle of the lowest path found on which the guest can travel without end in those directions, over its lowest form. Directions are on the conventional cell's three axes. The diffusivity is a lone interstitial's, from harmonic transition-state theory for each hop found, summed over the crystal's network of them. It counts only the guest's own vibrations, and leaves out the host's, tunnelling, recrossing, expansion, melting and changes of phase. The theory fails where a barrier is under a few kT, and an error of 0.1 eV is 0.75 decades at 400 °C. The activation energy and D₀ are those of the tangent to ln D against 1/kT. The permeability is the interstitials' steady flux times a film's thickness, with 1 bar of each named gas on one side and no guest on the other. It assumes a dilute solution, surfaces in equilibrium with the gases, and that no compound of the guest forms, so under a reactive gas it's only a coefficient, to be scaled down to the guest's real activity. A relaxation volume is the defect's swelling of the crystal at a fixed shape: the rise in the cell's pressure times its volume, over the bulk modulus for an even scaling of the perfect crystal. A free crystal's can differ much where the crystal is anisotropic or its atoms shift under pressure, and a small one even in sign. The strain energy is roughly what the even swelling would release, and hasn't been taken off.", "known_errors": "The main method was set against measurements of B, C, N or O in metals, few of which are the metals of chips: 17 activation energies were off by 11% on average (0.16 eV, at worst 0.59, and 8 too high), and their changes between hosts by 43%, with the right sign in 26 of the 27 large ones; 14 diffusivities were off by 1.3 decades on average (at worst 2.8, and 2 too high). That missed our marks for the diffusivities. Any other quantity here is unchecked. In tests, a still finer mesh moved barriers by up to 0.04 eV (3%) in eight cases, harder datasets at 600 eV by up to 0.01 eV (1%) in six, and a self-consistent density by as much in five. The fine mesh's own correction can be 0.2 eV (about 10%), so the path that the coarse one chose may not be quite the lowest. The cell's size wasn't tested. Relaxation volumes come from the coarse mesh, and were up to 12% off for five interstitials, and probably about 20% for copper's vacancy, though one doubtful test gave 50%. A hop that seemed to lie well under the highest had only one single point, which can miss its top.", "host": {"name": "Os", "structure": "hexagonal close-packed", "space_group": "P6_3/mmc (194)", "r²SCAN lattice constants, Å": [2.74, 2.74, 4.322], "r²SCAN bulk modulus, under a uniform stretch with no relaxation, GPa": 436, "supercell": "96 sites, about 11 Å or more from their images"}, "traps": "In r²SCAN, a vacancy binds this guest by 3.53 eV. With vacancies in equilibrium, r²SCAN has only about 10^-2 of the guests as interstitials at 400 °C. So a measured diffusivity would be that much lower, unless the guest moves faster with vacancies, which wasn't calculated. Such traps lower the effective diffusivity, but not the steady permeation by interstitials.", "values": {"migration barrier along [0 0 1], eV": {"static": {"r²SCAN": 1.58, "r²SCAN+rVV10": 1.57, "PBEsol": 1.47, "RPBE": 1.41}, "with zero-point energies": {"r²SCAN": 1.55, "r²SCAN+rVV10": 1.54, "PBEsol": 1.44, "RPBE": 1.38}}, "migration barrier in all three dimensions, eV": {"static": {"r²SCAN": 2.33, "r²SCAN+rVV10": 2.33, "PBEsol": 2.19, "RPBE": 2.09}, "with zero-point energies": {"r²SCAN": 2.28, "r²SCAN+rVV10": 2.29, "PBEsol": 2.14, "RPBE": 2.05}}, "agreement": "r²SCAN, r²SCAN+rVV10, PBEsol and RPBE put the lowest static barrier from 1.41 to 1.58 eV, a spread of 11% of r²SCAN's value.", "diffusivity in the fastest direction": {"direction, in r²SCAN at 400 °C": "along [0 0 1]", "log₁₀ D, with D in m²/s": {"100 °C": {"r²SCAN": -27.7, "r²SCAN+rVV10": -27.6, "PBEsol": -26.2, "RPBE": -25.4}, "400 °C": {"r²SCAN": -18.2, "r²SCAN+rVV10": -18.2, "PBEsol": -17.4, "RPBE": -17.0}, "800 °C": {"r²SCAN": -13.9, "r²SCAN+rVV10": -13.8, "PBEsol": -13.4, "RPBE": -13.1}}, "activation energy at 400 °C, eV": {"r²SCAN": 1.57, "r²SCAN+rVV10": 1.57, "PBEsol": 1.46, "RPBE": 1.4}, "log₁₀ D₀ at 400 °C, with D₀ in m²/s": {"r²SCAN": -6.5, "r²SCAN+rVV10": -6.5, "PBEsol": -6.5, "RPBE": -6.5}}, "diffusivity in the slowest direction": {"direction, in r²SCAN at 400 °C": "within the (0 0 1) plane", "log₁₀ D, with D in m²/s": {"100 °C": {"r²SCAN": -37.3, "r²SCAN+rVV10": -37.4, "PBEsol": -35.4, "RPBE": -34.2}, "400 °C": {"r²SCAN": -23.4, "r²SCAN+rVV10": -23.5, "PBEsol": -22.4, "RPBE": -21.7}, "800 °C": {"r²SCAN": -17.0, "r²SCAN+rVV10": -17.0, "PBEsol": -16.3, "RPBE": -15.9}}, "activation energy at 400 °C, eV": {"r²SCAN": 2.31, "r²SCAN+rVV10": 2.32, "PBEsol": 2.17, "RPBE": 2.08}, "log₁₀ D₀ at 400 °C, with D₀ in m²/s": {"r²SCAN": -6.1, "r²SCAN+rVV10": -6.1, "PBEsol": -6.1, "RPBE": -6.1}}, "log₁₀ of the permeability in the fastest direction, in atoms m⁻¹ s⁻¹": {"under O₂": {"100 °C": {"r²SCAN": -38.6, "r²SCAN+rVV10": -37.8, "PBEsol": -37.1, "RPBE": -41.2}, "400 °C": {"r²SCAN": -13.6, "r²SCAN+rVV10": -13.2, "PBEsol": -12.8, "RPBE": -15.1}, "800 °C": {"r²SCAN": -2.0, "r²SCAN+rVV10": -1.7, "PBEsol": -1.5, "RPBE": -2.9}}, "under H₂O and H₂": {"100 °C": {"r²SCAN": -66.9, "r²SCAN+rVV10": -66.1, "PBEsol": -67.5, "RPBE": -68.0}, "400 °C": {"r²SCAN": -28.1, "r²SCAN+rVV10": -27.7, "PBEsol": -28.4, "RPBE": -28.8}, "800 °C": {"r²SCAN": -10.0, "r²SCAN+rVV10": -9.8, "PBEsol": -10.2, "RPBE": -10.5}}}}, "the lowest form, in r²SCAN": {"form": "The guest lies 1.51 Å from the nearest site, which is one of Os.", "guest's nearest atoms' distances, Å": {"Os": [1.9, 1.94, 1.94, 1.94]}, "guest's Bader charge, e": -0.97, "guest's Bader volume, Å³": 6.8, "quanta of the guest's vibrations, meV": [84, 84, 102], "relaxation volume, Å³": 11.2, "strain energy of the fixed cell, eV": 0.13, "atoms around the guest (x y z from it, Å)": "Os 0.00 0.00 1.90; Os -1.54 0.89 -0.77; Os 1.54 0.89 -0.77; Os 0.00 -1.78 -0.77; Os 0.00 0.00 -2.83; Os 2.74 0.01 1.53; Os -2.74 0.01 1.53; Os -1.37 2.37 1.53; Os 1.37 2.37 1.53; Os 1.36 -2.37 1.53; Os -1.36 -2.37 1.53; Os 0.00 3.16 -0.65; Os 2.73 -1.58 -0.65; Os -2.73 -1.58 -0.65"}, "the highest saddle for travel along [0 0 1], in r²SCAN": {"on a hop in which": "the guest moves 1.13 Å", "form": "The guest lies 1.58 Å from the nearest site, which is one of Os.", "guest's nearest atoms' distances, Å": {"Os": [1.85, 1.85, 1.85]}, "guest's Bader charge, e": -0.93, "guest's Bader volume, Å³": 6.6, "quanta of the guest's vibrations across the path, meV": [104, 104], "relaxation volume, Å³": 11.0, "strain energy of the fixed cell, eV": 0.12, "atoms around the guest (x y z from it, Å)": "Os 0.00 -1.85 0.00; Os 1.60 0.93 0.00; Os -1.60 0.93 0.00; Os 1.40 -0.81 -2.19; Os -1.40 -0.81 -2.19; Os 0.00 1.61 -2.19; Os 1.40 -0.81 2.19; Os -1.40 -0.81 2.19; Os 0.00 1.61 2.19; Os 2.76 -1.59 0.00; Os -2.76 -1.59 0.00; Os 0.00 3.18 0.00"}, "the highest saddle for travel in all three dimensions, in r²SCAN": {"on a hop in which": "the guest moves 1.59 Å", "form": "The guest lies 1.56 Å from the nearest site, which is one of Os.", "guest's nearest atoms' distances, Å": {"Os": [1.88, 1.88, 1.93, 2.43]}, "guest's Bader charge, e": -0.97, "guest's Bader volume, Å³": 6.8, "quanta of the guest's vibrations across the path, meV": [82, 94], "relaxation volume, Å³": 11.5, "strain energy of the fixed cell, eV": 0.13, "atoms around the guest (x y z from it, Å)": "Os -1.64 -0.10 -0.92; Os 1.64 -0.10 -0.92; Os 0.00 -0.93 1.69; Os 0.00 2.31 -0.76; Os -1.42 1.48 1.48; Os 1.42 1.48 1.48; Os 0.00 -2.51 -0.75; Os 0.00 -0.89 -2.90; Os 2.74 -0.90 1.43; Os -2.74 -0.90 1.43"}, "path": {"about": "These hops can be repeated without end, with any steps between forms that differ by under 0.35 Å, which are taken to have no barrier and aren't listed. Energies here are r²SCAN's with the quicker settings, which can be 0.1 eV or more off, over form A, which is the lowest. A form with no energy wasn't fully relaxed in DFT, and its shape may be a learned potential's. A is in none of these hops, so the barrier includes their forms' height over it, and reaching them from A may cost more.", "forms": {"A": {"energy, eV": 0.0, "form": "The guest lies 1.51 Å from the nearest site, which is one of Os.", "guest's nearest atoms' distances, Å": {"Os": [1.9, 1.94, 1.94, 1.94]}}, "B": {"energy, eV": null, "form": "The guest lies 1.77 Å from the nearest site, which is one of Os.", "guest's nearest atoms' distances, Å": {"Os": [1.99, 1.99, 1.99, 2.21, 2.21, 2.21]}}, "C": {"energy, eV": null, "form": "The guest lies 1.68 Å from the nearest site, which is one of Os.", "guest's nearest atoms' distances, Å": {"Os": [1.93, 1.93, 1.93, 2.34, 2.34, 2.34]}}}, "hops": [{"from": "B", "to": "B", "in which": "the guest moves 0.57 Å", "top, eV": 1.43}, {"from": "C", "to": "C", "in which": "the guest moves 1.13 Å", "top, eV": 1.55}]}, "run_times": ["a perfect crystal, relaxed in r²SCAN in VASP, 3 runs (2 atoms): 108 to 177 s each on 32 vCPUs (AMD EPYC).", "a perfect crystal, relaxed in PBEsol in VASP, 2 runs (2 atoms): 69 to 79 s each on 32 vCPUs (AMD EPYC).", "a perfect crystal, relaxed in RPBE in VASP, 2 runs (2 atoms): 114 to 118 s each on 32 vCPUs (AMD EPYC).", "a perfect crystal, relaxed in r²SCAN+rVV10 in VASP, 2 runs (2 atoms): 134 s each on 32 vCPUs (AMD EPYC, Intel Xeon).", "a reference gas, relaxed in r²SCAN in VASP, with its vibrations, 3 runs (2 to 3 atoms): 197 to 478 s each on 16 vCPUs (AMD EPYC).", "a reference gas, relaxed in PBEsol in VASP, with its vibrations, 3 runs (2 to 3 atoms): 195 to 297 s each on 16 vCPUs (AMD EPYC, Intel Xeon).", "a reference gas, relaxed in RPBE in VASP, with its vibrations, 3 runs (2 to 3 atoms): 90 to 297 s each on 16 vCPUs (AMD EPYC, Intel Xeon).", "a reference gas, relaxed in r²SCAN+rVV10 in VASP, with its vibrations, 3 runs (2 to 3 atoms): 550 to 1,077 s each on 16 vCPUs (AMD EPYC).", "single points in r²SCAN and r²SCAN+rVV10 in VASP, with Bader charges by critic2, and r²SCAN's levels on the fine mesh, 5 runs (96 to 97 atoms): 2,436 to 5,693 s each on 32 vCPUs (AMD EPYC, Intel Xeon).", "a PBEsol single point in VASP, on the coarse mesh, 5 runs (96 to 97 atoms): 888 to 1,762 s each on 16 vCPUs (AMD EPYC, Intel Xeon).", "a RPBE single point in VASP, on the coarse mesh, 5 runs (96 to 97 atoms): 1,015 to 1,817 s each on 16 vCPUs (AMD EPYC, Intel Xeon).", "a search for forms and paths with the learned potential PET-OMat-S 1.0, which only proposes structures (97 atoms): 315 s on 8 vCPUs (Intel Xeon).", "a search for forms and paths with the learned potential PET-MAD-S 1.6, which only proposes structures (97 atoms): 511 s on 8 vCPUs (Intel Xeon).", "the choice of the next runs, with any further paths from the learned potential PET-OMat-S 1.0, 3 runs: 2 to 23 s each on 4 vCPUs (AMD EPYC, Intel Xeon).", "a r²SCAN single point in VASP, to screen a proposed structure, 9 runs (97 atoms): 998 to 2,264 s each on 16 vCPUs (AMD EPYC, Intel Xeon).", "a r²SCAN relaxation in VASP, with the guest's force constants (97 atoms): 5,789 s on 32 vCPUs (AMD EPYC).", "a r²SCAN search for a saddle in VASP, with the guest's force constants and a descent to its ends, 3 runs (97 atoms): 5,714 to 8,435 s each on 32 vCPUs (AMD EPYC).", "PBEsol single points in VASP, with and without spin, 2 runs (97 atoms): 2,066 to 3,222 s each on 16 vCPUs (AMD EPYC, Intel Xeon)."]}